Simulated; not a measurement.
{"series": "Thermal ALD from NiCl2 and SiH4 and then H2", "what_changes": "the film or its face", "about": "These values are gathered from the members' own records, and the series may have further members that aren't given here. A pair of members is compared in the methods that have both. The methods disagree on it if two put it in opposite orders, each by more than any stated margin, and it's otherwise too close to tell if one is within that margin. Signs are counted likewise. A percentage is null where the mean size is within the margin. Agreement between methods doesn't show that they're right.", "quantities": [{"quantity": "the lowest temperature at which the film grows, limited or not, in K", "methods_and_checks": ["Our own mean-field simulations of thermal ALD on one face of the film, every 25 °C from 50 to 650 °C, with rate constants from plane-wave DFT: rev-vdW-DF2's structures and vibrations, and each functional's single points. Doses are 10 Pa of the precursor for 2 s and 100 Pa of each co-reactant for 10 s. optB88-vdW is close kin to rev-vdW-DF2, and RPBE has no dispersion, which can give a molecule a false barrier to landing. The model has only the film's own surface and buries free carbon only where a quantity says so, so it can miss the decomposition that ends a real window. It assumes that by-products never return, so that an uphill cycle can run, that a dose of Si or B limits itself, and that just one layer of a compound film can react in a cycle, and mixes freely. It also assumes that H and a co-reactant's own species don't crowd the precursor's, though in DFT's layers they do. Many windows rest on that, so a note gives rev-vdW-DF2's value with shared crowding where it differs. Each cycle has its own list of steps, whose choice can change a carbon-bearing precursor's growth hundreds of times, and decide whether there is any. A full layer can jam, since a step's products need their whole size in it, which can give a false lack of growth. Growth can be very sensitive to those sizes: making one residue 7% smaller cut one cycle's a hundredfold, and giving fragments that differ only in H their own sizes, in place of one, moved some onsets by over 200 K, in several functionals alike. Growth counts as the film's where it's near its composition, the precursor doesn't go on depositing with its residues, and no one foreign solid stays favoured, with over one atom a nm² of its foreign elements on the face, through all the doses (in unlimited growth, the precursor's) of the last cycle, or of most of the last ones where they swing. One usually is after some dose, so a real film may be impure. Growth doesn't count as self-limited where a longer dose of the precursor, or of a co-reactant with Al or Zn, was found to raise the deposit steeply, to several layers. All four functionals put every checked deposition from a halide, a carbonyl or RuO4 too far uphill, by about half of its enthalpy's mean size, so a lack of growth, or etching, may be false even where they agree. This model missed our pass mark against published processes (70% of each outcome right, and temperatures within 50 K, better than guessing their median and 75% in order). So did an earlier version, whose cases guided its changes. It ran at its own doses, on flat faces, and is fitted to no case, but wasn't built blind to any. Growth counted, self-limited or not, at any temperature that the paper tried, unless one foreign solid stayed favoured. The figures are rev-vdW-DF2's. Its new cases are too few for a pass. Of 6 processes that grew the metal, it grew it in 3, but all of those are just old cases with one more dose. In 6 that grew an oxide or a nitride, it grew no metal, but nothing else either. For 7 precursors, its temperatures of decomposition were a mean 219 K from the published ones (42% of the absolute temperature; +162 K with its sign), or 120 K (23%; +40 K) if their carbon can become graphite, against 85 K for guessing their median. Many of the published ones are only upper bounds, and one is disputed. On the old cases, which are no test of the changes, it grew the metal in 19 of the 24 that did (RPBE in 4, and rev-vdW-DF2 in 2 if every adsorbate crowds every other), and wrongly in 3 of the 11 that didn't. It was off by 78 K (16%; +58 K) in 18 lowest reported temperatures of growth, against 47 K for guessing, and by 267 K (50%; +255 K) in 8 of decomposition, or 126 K (24%; +37 K) with graphite, against 86 K. Temperatures outside 50 to 650 °C count as those ends, and without graphite 9 of the 15 precursors didn't decompose below 650 °C. Most of the processes that grew the metal burn the ligands of Ru, Rh or Ir, and none confirms the model's growth from a chloride, or of a silicide or an aluminide. The model also missed our pass mark on published processes for Co, Cu, Ni, Pt, W and four nitrides, with no silicide or aluminide among them. They were listed beforehand, but the model was then changed after runs on closely related cycles, and a few weren't calculated. In rev-vdW-DF2 it grew the metal in 13 of 15 that did (7 if every adsorbate crowds every other, and 4 in RPBE), though two of those were only a Cu precursor's own decomposition. The count stayed at 13 until more of nitrogen's steps were added, which made it 14, but that came after these results had been seen, so the gain is no test. It grew the metal in just 2 of 12 more that had been set aside as poorer tests. It grew a conducting nitride in 2 of 10 that did, and only from 450 °C. Of 28 that gave an oxide, another nitride or nothing, it wrongly grew the conductor in 11 (4 with that crowding), and nothing in 14. With O₂ or O₃ as the only co-reactant, all 12 processes of Co, Cu, Ni and W really gave oxides, but it gave the metal in 7. It was off by a mean 122 K (23% of the absolute temperature; +89 K with its sign) in 11 lowest reported temperatures of growth, most of all on the nitrides, against 79 K for guessing their median. In 11 temperatures of decomposition, many only bounds and none on Cu or Ni, it was off by 264 K (51%; +264 K), or 135 K (26%; +84 K) with graphite, against 66 K. Those figures count as 650 °C the 2 that didn't grow below that, and the 7 that didn't decompose (1 with graphite)."], "members": [{"member": "NiSi(010)", "note": "None up to 923 K in rev-vdW-DF2. Perhaps lower in r²SCAN+rVV10 and optB88-vdW. At 75 °C in optB88-vdW; 75 and 125 to 150 °C in RPBE the deposit's ratio of Si to Ni is over an eighth off 1, so some or all of it is another silicide or the metal, though it counts as NiSi. For this halide the functionals may err downhill. rev-vdW-DF2's enthalpy of NiCl2(g) → Ni(s) + Cl2(g) at 25 °C is 0.29 eV, 63% under CCSD(T)'s 0.78 (which uses the metal's measured sublimation), and optB88-vdW's is near it. So their growth, above all by the precursor alone, may be false or begin too cold. Any metal from the precursor by itself grows at this compound face's rates, though it would soon cover the face, so such growth may be false. In rev-vdW-DF2 NiCl2's dose is over 10,000 times its vapour pressure at 50 to 275 °C, so it would probably just condense there. The model doesn't let it, so any growth there may be false. In rev-vdW-DF2 at 50 to 400 °C a dose converts or removes nearly all of the main solid in the one layer within reach, so with a deeper reach it might go on. Near or below the simulated amounts of Ni*, DFT's layers rebuild the face or react, so their saturation is unsure, and a real face may go on reacting.", "r²SCAN+rVV10": 323.0, "optB88-vdW": 323.0, "RPBE": 348.0}, {"member": "NiSi(111)", "note": "With shared crowding, none. At 225 °C rev-vdW-DF2 favours solid NiCl2 after NiCl2, by 0.18 eV an atom. The model keeps such atoms on top, for another dose to remove, so a real film may be less pure, or that solid. At 200 to 225 °C in rev-vdW-DF2; 250 °C in optB88-vdW; 425 to 450 and 575 to 625 °C in RPBE the deposit's ratio of Si to Ni is over an eighth off 1, so some or all of it is another silicide or the metal, though it counts as NiSi. For this halide the functionals may err downhill. rev-vdW-DF2's enthalpy of NiCl2(g) → Ni(s) + Cl2(g) at 25 °C is 0.29 eV, 63% under CCSD(T)'s 0.78 (which uses the metal's measured sublimation), and optB88-vdW's is near it. So their growth, above all by the precursor alone, may be false or begin too cold. Any metal from the precursor by itself grows at this compound face's rates, though it would soon cover the face, so such growth may be false. In rev-vdW-DF2 NiCl2's dose is over 10,000 times its vapour pressure at 50 to 275 °C, so it would probably just condense there. The model doesn't let it, so any growth there may be false. At 150 °C in rev-vdW-DF2; 175 to 200 °C in optB88-vdW the cycles don't settle, but swing, and their mean is given. Such swings need the model's uniform layer, and may not be real. In rev-vdW-DF2 at 150 and 200 to 400 °C a dose converts or removes nearly all of the main solid in the one layer within reach, so with a deeper reach it might go on.", "rev-vdW-DF2": 473.0, "optB88-vdW": 448.0, "RPBE": 698.0}, {"member": "NiSi₂(111)", "note": "None up to 923 K in RPBE. With shared crowding, none. For this halide the functionals may err downhill. rev-vdW-DF2's enthalpy of NiCl2(g) → Ni(s) + Cl2(g) at 25 °C is 0.29 eV, 63% under CCSD(T)'s 0.78 (which uses the metal's measured sublimation), and optB88-vdW's is near it. So their growth, above all by the precursor alone, may be false or begin too cold. Any metal from the precursor by itself grows at this compound face's rates, though it would soon cover the face, so such growth may be false. In rev-vdW-DF2 NiCl2's dose is over 10,000 times its vapour pressure at 50 to 275 °C, so it would probably just condense there. The model doesn't let it, so any growth there may be false. In rev-vdW-DF2 at 325 to 400 °C a dose converts or removes nearly all of the main solid in the one layer within reach, so with a deeper reach it might go on. Near or below the simulated amounts of Ni* and Cl*, DFT's layers rebuild the face or react, so their saturation is unsure, and a real face may go on reacting.", "rev-vdW-DF2": 848.0, "r²SCAN+rVV10": 673.0, "optB88-vdW": 873.0}, {"member": "δ-Ni₂Si(100)", "note": "None up to 923 K in rev-vdW-DF2, r²SCAN+rVV10, optB88-vdW and RPBE. For this halide the functionals may err downhill. rev-vdW-DF2's enthalpy of NiCl2(g) → Ni(s) + Cl2(g) at 25 °C is 0.29 eV, 63% under CCSD(T)'s 0.78 (which uses the metal's measured sublimation), and optB88-vdW's is near it. So their growth, above all by the precursor alone, may be false or begin too cold. Any metal from the precursor by itself grows at this compound face's rates, though it would soon cover the face, so such growth may be false. In rev-vdW-DF2 NiCl2's dose is over 10,000 times its vapour pressure at 50 to 275 °C, so it would probably just condense there. The model doesn't let it, so any growth there may be false. Growth counts as self-limited at 450 to 650 °C in RPBE, though it's unlimited at a lower temperature. Only thresholds tell the two apart, so it may still rise in step with the dose. In rev-vdW-DF2 at 50 to 400 °C a dose converts or removes nearly all of the main solid in the one layer within reach, so with a deeper reach it might go on. Near or below the simulated amounts of Si*, DFT's layers rebuild the face or react, so their saturation is unsure, and a real face may go on reacting."}]}, {"quantity": "the lowest temperature at which the precursor by itself goes on depositing its metal, or a carbide, nitride, oxide or phosphide of it, in K", "methods_and_checks": ["Our own mean-field simulations of thermal ALD on one face of the film, every 25 °C from 50 to 650 °C, with rate constants from plane-wave DFT: rev-vdW-DF2's structures and vibrations, and each functional's single points. Doses are 10 Pa of the precursor for 2 s and 100 Pa of each co-reactant for 10 s. optB88-vdW is close kin to rev-vdW-DF2, and RPBE has no dispersion, which can give a molecule a false barrier to landing. The model has only the film's own surface and buries free carbon only where a quantity says so, so it can miss the decomposition that ends a real window. It assumes that by-products never return, so that an uphill cycle can run, that a dose of Si or B limits itself, and that just one layer of a compound film can react in a cycle, and mixes freely. It also assumes that H and a co-reactant's own species don't crowd the precursor's, though in DFT's layers they do. Many windows rest on that, so a note gives rev-vdW-DF2's value with shared crowding where it differs. Each cycle has its own list of steps, whose choice can change a carbon-bearing precursor's growth hundreds of times, and decide whether there is any. A full layer can jam, since a step's products need their whole size in it, which can give a false lack of growth. Growth can be very sensitive to those sizes: making one residue 7% smaller cut one cycle's a hundredfold, and giving fragments that differ only in H their own sizes, in place of one, moved some onsets by over 200 K, in several functionals alike. Growth counts as the film's where it's near its composition, the precursor doesn't go on depositing with its residues, and no one foreign solid stays favoured, with over one atom a nm² of its foreign elements on the face, through all the doses (in unlimited growth, the precursor's) of the last cycle, or of most of the last ones where they swing. One usually is after some dose, so a real film may be impure. Growth doesn't count as self-limited where a longer dose of the precursor, or of a co-reactant with Al or Zn, was found to raise the deposit steeply, to several layers. All four functionals put every checked deposition from a halide, a carbonyl or RuO4 too far uphill, by about half of its enthalpy's mean size, so a lack of growth, or etching, may be false even where they agree. This model missed our pass mark against published processes (70% of each outcome right, and temperatures within 50 K, better than guessing their median and 75% in order). So did an earlier version, whose cases guided its changes. It ran at its own doses, on flat faces, and is fitted to no case, but wasn't built blind to any. Growth counted, self-limited or not, at any temperature that the paper tried, unless one foreign solid stayed favoured. The figures are rev-vdW-DF2's. Its new cases are too few for a pass. Of 6 processes that grew the metal, it grew it in 3, but all of those are just old cases with one more dose. In 6 that grew an oxide or a nitride, it grew no metal, but nothing else either. For 7 precursors, its temperatures of decomposition were a mean 219 K from the published ones (42% of the absolute temperature; +162 K with its sign), or 120 K (23%; +40 K) if their carbon can become graphite, against 85 K for guessing their median. Many of the published ones are only upper bounds, and one is disputed. On the old cases, which are no test of the changes, it grew the metal in 19 of the 24 that did (RPBE in 4, and rev-vdW-DF2 in 2 if every adsorbate crowds every other), and wrongly in 3 of the 11 that didn't. It was off by 78 K (16%; +58 K) in 18 lowest reported temperatures of growth, against 47 K for guessing, and by 267 K (50%; +255 K) in 8 of decomposition, or 126 K (24%; +37 K) with graphite, against 86 K. Temperatures outside 50 to 650 °C count as those ends, and without graphite 9 of the 15 precursors didn't decompose below 650 °C. Most of the processes that grew the metal burn the ligands of Ru, Rh or Ir, and none confirms the model's growth from a chloride, or of a silicide or an aluminide. The model also missed our pass mark on published processes for Co, Cu, Ni, Pt, W and four nitrides, with no silicide or aluminide among them. They were listed beforehand, but the model was then changed after runs on closely related cycles, and a few weren't calculated. In rev-vdW-DF2 it grew the metal in 13 of 15 that did (7 if every adsorbate crowds every other, and 4 in RPBE), though two of those were only a Cu precursor's own decomposition. The count stayed at 13 until more of nitrogen's steps were added, which made it 14, but that came after these results had been seen, so the gain is no test. It grew the metal in just 2 of 12 more that had been set aside as poorer tests. It grew a conducting nitride in 2 of 10 that did, and only from 450 °C. Of 28 that gave an oxide, another nitride or nothing, it wrongly grew the conductor in 11 (4 with that crowding), and nothing in 14. With O₂ or O₃ as the only co-reactant, all 12 processes of Co, Cu, Ni and W really gave oxides, but it gave the metal in 7. It was off by a mean 122 K (23% of the absolute temperature; +89 K with its sign) in 11 lowest reported temperatures of growth, most of all on the nitrides, against 79 K for guessing their median. In 11 temperatures of decomposition, many only bounds and none on Cu or Ni, it was off by 264 K (51%; +264 K), or 135 K (26%; +84 K) with graphite, against 66 K. Those figures count as 650 °C the 2 that didn't grow below that, and the 7 that didn't decompose (1 with graphite)."], "members": [{"member": "NiSi(010)", "note": "For this halide the functionals may err downhill. rev-vdW-DF2's enthalpy of NiCl2(g) → Ni(s) + Cl2(g) at 25 °C is 0.29 eV, 63% under CCSD(T)'s 0.78 (which uses the metal's measured sublimation), and optB88-vdW's is near it. So their growth, above all by the precursor alone, may be false or begin too cold. Any metal from the precursor by itself grows at this compound face's rates, though it would soon cover the face, so such growth may be false. In rev-vdW-DF2 NiCl2's dose is over 10,000 times its vapour pressure at 50 to 275 °C, so it would probably just condense there. The model doesn't let it, so any growth there may be false. Near or below the simulated amounts of Ni*, DFT's layers rebuild the face or react, so their saturation is unsure, and a real face may go on reacting.", "rev-vdW-DF2": 448.0, "r²SCAN+rVV10": 923.0, "optB88-vdW": 498.0, "RPBE": 898.0}, {"member": "NiSi(111)", "note": "For this halide the functionals may err downhill. rev-vdW-DF2's enthalpy of NiCl2(g) → Ni(s) + Cl2(g) at 25 °C is 0.29 eV, 63% under CCSD(T)'s 0.78 (which uses the metal's measured sublimation), and optB88-vdW's is near it. So their growth, above all by the precursor alone, may be false or begin too cold. Any metal from the precursor by itself grows at this compound face's rates, though it would soon cover the face, so such growth may be false. In rev-vdW-DF2 NiCl2's dose is over 10,000 times its vapour pressure at 50 to 275 °C, so it would probably just condense there. The model doesn't let it, so any growth there may be false.", "rev-vdW-DF2": 473.0, "r²SCAN+rVV10": 923.0, "optB88-vdW": 498.0, "RPBE": 923.0}, {"member": "NiSi₂(111)", "note": "For this halide the functionals may err downhill. rev-vdW-DF2's enthalpy of NiCl2(g) → Ni(s) + Cl2(g) at 25 °C is 0.29 eV, 63% under CCSD(T)'s 0.78 (which uses the metal's measured sublimation), and optB88-vdW's is near it. So their growth, above all by the precursor alone, may be false or begin too cold. Any metal from the precursor by itself grows at this compound face's rates, though it would soon cover the face, so such growth may be false. In rev-vdW-DF2 NiCl2's dose is over 10,000 times its vapour pressure at 50 to 275 °C, so it would probably just condense there. The model doesn't let it, so any growth there may be false. Near or below the simulated amounts of Ni* and Cl*, DFT's layers rebuild the face or react, so their saturation is unsure, and a real face may go on reacting.", "r²SCAN+rVV10": 923.0, "RPBE": 898.0}, {"member": "δ-Ni₂Si(100)", "note": "For this halide the functionals may err downhill. rev-vdW-DF2's enthalpy of NiCl2(g) → Ni(s) + Cl2(g) at 25 °C is 0.29 eV, 63% under CCSD(T)'s 0.78 (which uses the metal's measured sublimation), and optB88-vdW's is near it. So their growth, above all by the precursor alone, may be false or begin too cold. Any metal from the precursor by itself grows at this compound face's rates, though it would soon cover the face, so such growth may be false. In rev-vdW-DF2 NiCl2's dose is over 10,000 times its vapour pressure at 50 to 275 °C, so it would probably just condense there. The model doesn't let it, so any growth there may be false.", "rev-vdW-DF2": 448.0, "r²SCAN+rVV10": 923.0, "optB88-vdW": 498.0, "RPBE": 898.0}]}, {"quantity": "the width of the film's window of self-limited growth up to 400 °C, in K (25 for each temperature in it)", "methods_and_checks": ["Our own mean-field simulations of thermal ALD on one face of the film, every 25 °C from 50 to 650 °C, with rate constants from plane-wave DFT: rev-vdW-DF2's structures and vibrations, and each functional's single points. Doses are 10 Pa of the precursor for 2 s and 100 Pa of each co-reactant for 10 s. optB88-vdW is close kin to rev-vdW-DF2, and RPBE has no dispersion, which can give a molecule a false barrier to landing. The model has only the film's own surface and buries free carbon only where a quantity says so, so it can miss the decomposition that ends a real window. It assumes that by-products never return, so that an uphill cycle can run, that a dose of Si or B limits itself, and that just one layer of a compound film can react in a cycle, and mixes freely. It also assumes that H and a co-reactant's own species don't crowd the precursor's, though in DFT's layers they do. Many windows rest on that, so a note gives rev-vdW-DF2's value with shared crowding where it differs. Each cycle has its own list of steps, whose choice can change a carbon-bearing precursor's growth hundreds of times, and decide whether there is any. A full layer can jam, since a step's products need their whole size in it, which can give a false lack of growth. Growth can be very sensitive to those sizes: making one residue 7% smaller cut one cycle's a hundredfold, and giving fragments that differ only in H their own sizes, in place of one, moved some onsets by over 200 K, in several functionals alike. Growth counts as the film's where it's near its composition, the precursor doesn't go on depositing with its residues, and no one foreign solid stays favoured, with over one atom a nm² of its foreign elements on the face, through all the doses (in unlimited growth, the precursor's) of the last cycle, or of most of the last ones where they swing. One usually is after some dose, so a real film may be impure. Growth doesn't count as self-limited where a longer dose of the precursor, or of a co-reactant with Al or Zn, was found to raise the deposit steeply, to several layers. All four functionals put every checked deposition from a halide, a carbonyl or RuO4 too far uphill, by about half of its enthalpy's mean size, so a lack of growth, or etching, may be false even where they agree. This model missed our pass mark against published processes (70% of each outcome right, and temperatures within 50 K, better than guessing their median and 75% in order). So did an earlier version, whose cases guided its changes. It ran at its own doses, on flat faces, and is fitted to no case, but wasn't built blind to any. Growth counted, self-limited or not, at any temperature that the paper tried, unless one foreign solid stayed favoured. The figures are rev-vdW-DF2's. Its new cases are too few for a pass. Of 6 processes that grew the metal, it grew it in 3, but all of those are just old cases with one more dose. In 6 that grew an oxide or a nitride, it grew no metal, but nothing else either. For 7 precursors, its temperatures of decomposition were a mean 219 K from the published ones (42% of the absolute temperature; +162 K with its sign), or 120 K (23%; +40 K) if their carbon can become graphite, against 85 K for guessing their median. Many of the published ones are only upper bounds, and one is disputed. On the old cases, which are no test of the changes, it grew the metal in 19 of the 24 that did (RPBE in 4, and rev-vdW-DF2 in 2 if every adsorbate crowds every other), and wrongly in 3 of the 11 that didn't. It was off by 78 K (16%; +58 K) in 18 lowest reported temperatures of growth, against 47 K for guessing, and by 267 K (50%; +255 K) in 8 of decomposition, or 126 K (24%; +37 K) with graphite, against 86 K. Temperatures outside 50 to 650 °C count as those ends, and without graphite 9 of the 15 precursors didn't decompose below 650 °C. Most of the processes that grew the metal burn the ligands of Ru, Rh or Ir, and none confirms the model's growth from a chloride, or of a silicide or an aluminide. The model also missed our pass mark on published processes for Co, Cu, Ni, Pt, W and four nitrides, with no silicide or aluminide among them. They were listed beforehand, but the model was then changed after runs on closely related cycles, and a few weren't calculated. In rev-vdW-DF2 it grew the metal in 13 of 15 that did (7 if every adsorbate crowds every other, and 4 in RPBE), though two of those were only a Cu precursor's own decomposition. The count stayed at 13 until more of nitrogen's steps were added, which made it 14, but that came after these results had been seen, so the gain is no test. It grew the metal in just 2 of 12 more that had been set aside as poorer tests. It grew a conducting nitride in 2 of 10 that did, and only from 450 °C. Of 28 that gave an oxide, another nitride or nothing, it wrongly grew the conductor in 11 (4 with that crowding), and nothing in 14. With O₂ or O₃ as the only co-reactant, all 12 processes of Co, Cu, Ni and W really gave oxides, but it gave the metal in 7. It was off by a mean 122 K (23% of the absolute temperature; +89 K with its sign) in 11 lowest reported temperatures of growth, most of all on the nitrides, against 79 K for guessing their median. In 11 temperatures of decomposition, many only bounds and none on Cu or Ni, it was off by 264 K (51%; +264 K), or 135 K (26%; +84 K) with graphite, against 66 K. Those figures count as 650 °C the 2 that didn't grow below that, and the 7 that didn't decompose (1 with graphite)."], "members": [{"member": "NiSi(010)", "note": "At 75 °C in optB88-vdW; 75 and 125 to 150 °C in RPBE the deposit's ratio of Si to Ni is over an eighth off 1, so some or all of it is another silicide or the metal, though it counts as NiSi. For this halide the functionals may err downhill. rev-vdW-DF2's enthalpy of NiCl2(g) → Ni(s) + Cl2(g) at 25 °C is 0.29 eV, 63% under CCSD(T)'s 0.78 (which uses the metal's measured sublimation), and optB88-vdW's is near it. So their growth, above all by the precursor alone, may be false or begin too cold. Any metal from the precursor by itself grows at this compound face's rates, though it would soon cover the face, so such growth may be false. In rev-vdW-DF2 NiCl2's dose is over 10,000 times its vapour pressure at 50 to 275 °C, so it would probably just condense there. The model doesn't let it, so any growth there may be false. In rev-vdW-DF2 at 50 to 400 °C a dose converts or removes nearly all of the main solid in the one layer within reach, so with a deeper reach it might go on. Near or below the simulated amounts of Ni*, DFT's layers rebuild the face or react, so their saturation is unsure, and a real face may go on reacting.", "rev-vdW-DF2": 0.0, "r²SCAN+rVV10": 25.0, "RPBE": 100.0}, {"member": "NiSi(111)", "note": "With shared crowding, 0 K. At 225 °C rev-vdW-DF2 favours solid NiCl2 after NiCl2, by 0.18 eV an atom. The model keeps such atoms on top, for another dose to remove, so a real film may be less pure, or that solid. At 200 to 225 °C in rev-vdW-DF2; 250 °C in optB88-vdW; 425 to 450 and 575 to 625 °C in RPBE the deposit's ratio of Si to Ni is over an eighth off 1, so some or all of it is another silicide or the metal, though it counts as NiSi. For this halide the functionals may err downhill. rev-vdW-DF2's enthalpy of NiCl2(g) → Ni(s) + Cl2(g) at 25 °C is 0.29 eV, 63% under CCSD(T)'s 0.78 (which uses the metal's measured sublimation), and optB88-vdW's is near it. So their growth, above all by the precursor alone, may be false or begin too cold. Any metal from the precursor by itself grows at this compound face's rates, though it would soon cover the face, so such growth may be false. In rev-vdW-DF2 NiCl2's dose is over 10,000 times its vapour pressure at 50 to 275 °C, so it would probably just condense there. The model doesn't let it, so any growth there may be false. At 150 °C in rev-vdW-DF2; 175 to 200 °C in optB88-vdW the cycles don't settle, but swing, and their mean is given. Such swings need the model's uniform layer, and may not be real. In rev-vdW-DF2 at 150 and 200 to 400 °C a dose converts or removes nearly all of the main solid in the one layer within reach, so with a deeper reach it might go on.", "r²SCAN+rVV10": 25.0, "optB88-vdW": 100.0, "RPBE": 0.0}, {"member": "NiSi₂(111)", "note": "For this halide the functionals may err downhill. rev-vdW-DF2's enthalpy of NiCl2(g) → Ni(s) + Cl2(g) at 25 °C is 0.29 eV, 63% under CCSD(T)'s 0.78 (which uses the metal's measured sublimation), and optB88-vdW's is near it. So their growth, above all by the precursor alone, may be false or begin too cold. Any metal from the precursor by itself grows at this compound face's rates, though it would soon cover the face, so such growth may be false. In rev-vdW-DF2 NiCl2's dose is over 10,000 times its vapour pressure at 50 to 275 °C, so it would probably just condense there. The model doesn't let it, so any growth there may be false. In rev-vdW-DF2 at 325 to 400 °C a dose converts or removes nearly all of the main solid in the one layer within reach, so with a deeper reach it might go on. Near or below the simulated amounts of Ni* and Cl*, DFT's layers rebuild the face or react, so their saturation is unsure, and a real face may go on reacting.", "rev-vdW-DF2": 0.0, "r²SCAN+rVV10": 25.0, "optB88-vdW": 0.0, "RPBE": 0.0}, {"member": "δ-Ni₂Si(100)", "note": "For this halide the functionals may err downhill. rev-vdW-DF2's enthalpy of NiCl2(g) → Ni(s) + Cl2(g) at 25 °C is 0.29 eV, 63% under CCSD(T)'s 0.78 (which uses the metal's measured sublimation), and optB88-vdW's is near it. So their growth, above all by the precursor alone, may be false or begin too cold. Any metal from the precursor by itself grows at this compound face's rates, though it would soon cover the face, so such growth may be false. In rev-vdW-DF2 NiCl2's dose is over 10,000 times its vapour pressure at 50 to 275 °C, so it would probably just condense there. The model doesn't let it, so any growth there may be false. Growth counts as self-limited at 450 to 650 °C in RPBE, though it's unlimited at a lower temperature. Only thresholds tell the two apart, so it may still rise in step with the dose. In rev-vdW-DF2 at 50 to 400 °C a dose converts or removes nearly all of the main solid in the one layer within reach, so with a deeper reach it might go on. Near or below the simulated amounts of Si*, DFT's layers rebuild the face or react, so their saturation is unsure, and a real face may go on reacting.", "rev-vdW-DF2": 0.0, "r²SCAN+rVV10": 0.0, "optB88-vdW": 0.0, "RPBE": 0.0}]}]}